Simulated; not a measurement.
{"series": "Adsorption of the methylaluminium chlorides on Si(100)-(2×1), with one OH and one H on each dimer, and every OH on the same side of the row", "what_changes": "the number of Cl", "about": "These values are gathered from the members' own records, and the series may have further members that aren't given here. A pair of members is compared in the methods that have both. The methods disagree on it if two put it in opposite orders, each by more than any stated margin, and it's otherwise too close to tell if one is within that margin. Signs are counted likewise. A percentage is null where the mean size is within the margin. Agreement between methods doesn't show that they're right.", "quantities": [{"quantity": "adsorption energy, in eV", "methods_and_checks": ["Plane-wave PAW DFT, with one adsorbate in a periodic slab's cell. A learned potential proposed the poses, r²SCAN+rVV10 relaxed the best, and the other functionals took its lowest structure, which they relaxed again on metals and left as it was elsewhere, so another form may be lower in them. Each value is for the lowest structure found in which the adsorbate stays whole, counted from the clean slab and the free adsorbate, and is negative for binding. A member that reacted in every start, or in effect in its lowest structure, is missing. Reactions weren't searched for and no barrier was calculated, so a member with no remark on a lower product may be only metastable too. Members can also differ in their cell, as each one's coverage shows, and unlike surfaces in their slab's thickness and in how fully they're ended."], "members": [{"member": "AlMe3", "note": "0.8 per nm²; Al bonded to the surface's O at 1.95 Å; counted from a metastable form of the clean slab; counted from the monomer, though its vapour can be largely dimers; the search also met a lower product of a reaction, at -1.91 eV in r²SCAN+rVV10; its class is unchecked against measurements", "r²SCAN+rVV10": -1.3, "rev-vdW-DF2": -1.15, "RPBE-D3": -1.03, "HSE06-D3": -1.31, "ωB97M-V": -1.34}, {"member": "AlMe2Cl", "note": "0.8 per nm²; Al bonded to the surface's O at 1.91 Å, hydrogen-bonded; counted from a metastable form of the clean slab; counted from the monomer, though its vapour can be largely dimers; its class is unchecked against measurements", "r²SCAN+rVV10": -1.62, "rev-vdW-DF2": -1.49, "RPBE-D3": -1.32, "HSE06-D3": -1.65, "ωB97M-V": -1.66}, {"member": "AlMeCl2", "note": "0.8 per nm²; Al bonded to the surface's O at 1.86 Å, hydrogen-bonded; counted from a metastable form of the clean slab; counted from the monomer, though its vapour can be largely dimers; its class is unchecked against measurements", "r²SCAN+rVV10": -1.82, "rev-vdW-DF2": -1.68, "RPBE-D3": -1.49, "HSE06-D3": -1.88, "ωB97M-V": -1.89}, {"member": "AlCl3", "note": "0.8 per nm²; Al bonded to the surface's O at 1.84 Å, hydrogen-bonded; counted from a metastable form of the clean slab; counted from the monomer, though its vapour can be largely dimers; its class is unchecked against measurements", "r²SCAN+rVV10": -2.0, "rev-vdW-DF2": -1.84, "RPBE-D3": -1.67, "HSE06-D3": -2.07, "ωB97M-V": -2.06}], "agreement": {"margin": 0.05, "all methods": {"on_each_member's_sign": {"agree": 4, "disagree": 0}, "on_each_pair's_order": {"agree": 6, "disagree": 0}}, "rev-vdW-DF2 against r²SCAN+rVV10": {"on_each_member's_sign": {"agree": 4, "disagree": 0}, "on_each_pair's_order": {"agree": 6, "disagree": 0}, "mean_difference": 0.145, "mean_absolute_difference_as_percent_of_the_mean_size": 8.6, "mean_absolute_difference_in_changes_between_members_as_percent_of_their_mean_size": 4.3}, "RPBE-D3 against r²SCAN+rVV10": {"on_each_member's_sign": {"agree": 4, "disagree": 0}, "on_each_pair's_order": {"agree": 6, "disagree": 0}, "mean_difference": 0.308, "mean_absolute_difference_as_percent_of_the_mean_size": 18.2, "mean_absolute_difference_in_changes_between_members_as_percent_of_their_mean_size": 9.1}, "HSE06-D3 against r²SCAN+rVV10": {"on_each_member's_sign": {"agree": 4, "disagree": 0}, "on_each_pair's_order": {"agree": 6, "disagree": 0}, "mean_difference": -0.0425, "mean_absolute_difference_as_percent_of_the_mean_size": 2.5, "mean_absolute_difference_in_changes_between_members_as_percent_of_their_mean_size": 9.1}, "ωB97M-V against r²SCAN+rVV10": {"on_each_member's_sign": {"agree": 4, "disagree": 0}, "on_each_pair's_order": {"agree": 6, "disagree": 0}, "mean_difference": -0.0525, "mean_absolute_difference_as_percent_of_the_mean_size": 3.1, "mean_absolute_difference_in_changes_between_members_as_percent_of_their_mean_size": 4.8}}}]}